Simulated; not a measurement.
{"formula": "Cs2LiGdAt6", "space_group": "Fm-3m", "property": "orbital make-up of the electronic states", "method": {"name": "r²SCAN+rVV10, with Löwdin's projections of the states", "program": "our DFT code", "known_error": "In our tests on 61 crystals, our DFT code and VASP agreed within 0.05 eV on a centre and 1 point on a share nine times in ten, but another choice of orbitals often changes a share by 10 to 60% of itself, and typically moves a centre by 0.1 eV, or by 0.3 for an early metal's d and 0.7 for a metal's p."}, "notes": ["Our DFT code projects the states on free atoms' orbitals, made orthogonal by Löwdin's method, and our own script averages over energy, so counts and shares are approximate.", "A shell's centre is the mean energy of the middle 80% of its filled states, over all its element's atoms, and its marks are the means around their 10% and 90% points. Its count includes its share of the bonds, so a formally empty shell has one too.", "r²SCAN puts Gd's filled 4f states about 3 eV too high, and its empty ones too low.", "Energies are from the valence-band top, and states are counted down to −12 eV, or −17 for Cs 5p, Gd 5d and At 6p. A shell may have gaps between its marks, so its centre is a mean and needn't be a level. Weight in a distant band can pull a mark far out, and the centre too.", "The shares of the highest filled and the lowest empty state are means over any states that are degenerate with them. Those within 0.3 eV can differ, since a flatter band nearby can outweigh that state.", "The rest of the states lies in shells that aren't named, such as most elements' outer s, or in no orbital, as between the atoms. Most metals' empty p shells aren't projected on, so their neighbours' counts and shares take in part of that weight.", "The empty d shell of Cs isn't projected on, so the other atoms' shares take in part of that weight.", "The d shell of Gd is wide enough to take in part of the neighbours' states, so its weight in the filled states can be too high.", "These states are calculated without spin–orbit coupling, which would split At 6p, Cs 5p and Gd 4f.", "The remaining notes are on the crystal's structure and ground state.", "Nearly all the compounds of At from which the hull is built are copies of like elements' compounds, so a missing competing phase is likelier than usual.", "Spin–orbit coupling, left out unless a result names it, is strong in At. In our r²SCAN tests it raised four astatides' formation energies by 0.2 eV per At atom, lowered KAtF₄'s by as much, and narrowed the astatides' gaps by up to 0.9 eV.", "The gap in r²SCAN+rVV10 is typically 20 to 30% too narrow, by our tests.", "With spin–orbit coupling a gap in r²SCAN+rVV10 is usually too narrow, so it needn't be nearer the real one than the gap without.", "r²SCAN+rVV10 can choose the wrong magnetic order, or give one to a crystal that really has none."], "caution": "The crystal's structure or ground state is in some doubt; see the notes after the results.", "values": {"filled_shells": {"Cs 5p": {"electrons_per_atom": 6.0, "centre_eV": -7.99, "lower_mark_eV": -8.0, "upper_mark_eV": -8.0}, "Gd 5d": {"electrons_per_atom": 1.9, "centre_eV": -2.3, "lower_mark_eV": -10.0, "upper_mark_eV": -1.1}, "Gd 4f": {"electrons_per_atom": 7.1, "centre_eV": -4.94, "lower_mark_eV": -5.0, "upper_mark_eV": -4.9}, "At 6p": {"electrons_per_atom": 5.5, "centre_eV": -1.41, "lower_mark_eV": -2.6, "upper_mark_eV": -0.4}}, "shares_within_0.3_eV_of_the_valence_band_top_percent": {"At 6p": 99, "the rest": 1}, "shares_within_0.3_eV_of_the_conduction_band_bottom_percent": {"Gd 4f": 98, "At 6p": 1, "the rest": 1}, "shares_of_the_highest_filled_state_percent": {"At 6p": 100}, "shares_of_the_lowest_empty_state_percent": {"Gd 4f": 99, "the rest": 1}}, "structure": {"cell": {"a": 12.229}, "sites": [["Cs", "8c", 0.25, 0.25, 0.25], ["Li", "4a", 0, 0, 0], ["Gd", "4b", 0.5, 0.5, 0.5], ["At", "24e", 0.2459, 0, 0]], "relaxed_in": "r²SCAN+rVV10", "starting_structure": "a guess, made by putting other elements into another crystal's structure, with its cell estimated from like compounds, by learned potentials and a fit to DFT's volumes"}, "ground_state": {"method": "r²SCAN+rVV10", "program": "our DFT code", "energy_above_hull_meV_per_atom": 11, "magnetic_order": "antiferromagnetic", "kind_of_order_is_decided_in_this_method": false}, "notes_on_the_results": {"notes": ["The highest energy at which Cs 5p holds most of the states is −7.97 eV, and the next band begins 3.00 eV above that.", "The remaining notes are on the crystal's structure and ground state.", "The magnetic order is undecided, since the lowest states are too close to rank with confidence. The spins lie 8.6 Å or more apart and hardly couple, so they would be paramagnetic at all but the lowest temperatures.", "The ground state's band edges weren't searched for again with spin–orbit coupling, so its gap with that may be too wide."]}, "run_times": {"this_property": ["Our DFT code, r²SCAN+rVV10 single point with density of states (20 atoms, 3×3×3 k-mesh, 245-point k-mesh for the density of states, spin-polarised): 2.1 min on 16 vCPUs (Intel Xeon)."]}}